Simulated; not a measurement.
{"formula": "PrSCl", "space_group": "P2_1/c", "property": "effective masses", "method": {"name": "r²SCAN+rVV10 without spin–orbit coupling or phonons, as the bare bands' conductivity masses, averaged over each edge's carriers at 300 K", "program": "Our DFT code and BoltzTraP2 26.3.1", "known_error": "We have no test with 4f electrons in the core, and in our tests against HSE06 with spin–orbit coupling, r²SCAN's mean masses were 8% off for the electrons of 12 semiconductors and 13% off for the holes of nine, which were mostly too light."}, "notes": ["A carrier's mass is the harmonic mean over directions.", "The distance to the next band is the least at one k-point, among the states within 0.1 eV of the edge.", "Real 4f levels, which are left out, can lie within the gap, and then take the place of a band edge.", "Values are capped at 50 mₑ. A heavier mass is only rough, and the interpolation's noise can make it far too light.", "Coordinates of k are in the reciprocal axes of the conventional cell.", "The remaining notes are on the crystal's structure and ground state.", "Pr is calculated as trivalent, with its 4f electrons held in the core, so their moment and levels are left out. Its PAW file is pslibrary's, regenerated with an added f projector that was set by agreement with VASP.", "The gap in r²SCAN+rVV10 is usually too narrow, but the 4f levels that are left out, above all Pr's and Tb's, can really lie inside a wide gap, and make the real one narrower still."], "structure": {"cell": {"a": 6.88, "b": 6.972, "c": 7.02, "beta": 100.58}, "sites": [["Pr", "4e", 0.1906, 0.0426, 0.2915], ["S", "4e", 0.0613, 0.743, 0.5114], ["Cl", "4e", 0.432, 0.1525, 0.6733]], "relaxed_in": "r²SCAN+rVV10", "starting_structure": "a guess, made by putting other elements into another crystal's structure, and relaxing or resizing it with learned potentials"}, "values": {"electron_mass_mₑ": 1.1, "electron_masses_by_direction_mₑ": {"at 8° from c": 0.77, "at 8° from the normal to the bc plane": 1.1, "along b": 2.2}, "electron_density_of_states_mass_mₑ": 1.2, "effective_density_of_conduction_states_at_300_K_per_cm3": 3.1e+19, "conduction_bottom_at": "zone-boundary point k = (0.5, 0, 0)", "distance_to_the_next_conduction_band_eV": 0.07, "hole_mass_mₑ": 1.1, "hole_masses_by_direction_mₑ": {"along c": 0.42, "along b": 2.7, "normal to the bc plane": "over 50"}, "hole_density_of_states_mass_mₑ": 4.6, "effective_density_of_valence_states_at_300_K_per_cm3": 2.5e+20, "valence_top_at": "near k = (0, 0.45, 0)", "distance_to_the_next_valence_band_eV": 0.0}, "ground_state": {"method": "r²SCAN+rVV10", "program": "our DFT code", "energy_above_hull_meV_per_atom": 14, "magnetic_order_without_4f_moments": "none"}, "notes_on_the_results": {"notes": ["Holes, whose edge lies at a point near k = (0, 0.45, 0): 0.42 mₑ along c, 2.74 along b and 110 normal to the bc plane, with a harmonic mean of 1.09. Their density-of-states mass, with all bands and valleys, is 4.62 mₑ. At the edge's own wavevector, the next band lies 0.01 eV lower. Among the states within 0.1 eV of the edge, that vertical distance falls to zero."]}, "run_times": {"this_property": ["Our DFT code, r²SCAN+rVV10 single point with band energies, 6 runs (12 atoms, 36 k-points): from 5 s (bands at 52 k-points) to 25 s (bands at 263 k-points) on 16 vCPUs, summing to 98 s.", "Our DFT code, r²SCAN+rVV10 single point with band energies (12 atoms, 36 k-points, bands at 1 k-point): 13 s on 4 vCPUs (Intel Xeon).", "BoltzTraP2, band interpolation and Boltzmann transport (12 atoms, 5 bands, 810 irreducible k-points): 28 s on 4 vCPUs (AMD EPYC).", "Together these used 29 vCPU-minutes."]}}